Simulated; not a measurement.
{"formula": "Pd8Sn2P", "space_group": "C2/m", "property": "orbital make-up of the electronic states", "method": {"name": "r²SCAN, with Löwdin's projections of the states", "program": "our DFT code", "known_error": "In our tests on 61 crystals, our DFT code and VASP agreed within 0.05 eV on a centre and 1 point on a share nine times in ten, but another choice of orbitals often changes a share by 10 to 60% of itself, and typically moves a centre by 0.1 eV, or by 0.3 for an early metal's d and 0.7 for a metal's p."}, "notes": ["Our DFT code projects the states on free atoms' orbitals, made orthogonal by Löwdin's method, and our own script averages over energy, so counts and shares are approximate.", "A shell's centre is the mean energy of the middle 80% of its filled states, over all its element's atoms, and its marks are the means around their 10% and 90% points. Its count includes its share of the bonds, so a formally empty shell has one too.", "Energies are from the Fermi level, and states are counted down to −12 eV, or −17 for Sn 5s, Sn 5p and P 3p. A shell may have gaps between its marks, so its centre is a mean and needn't be a level. Weight in a distant band can pull a mark far out, and the centre too.", "Densities of states are of both spins, and are converged to about 5%, except beside narrow peaks and in dips. Those at the Fermi level are averaged over about 0.1 eV, so beside a steep edge they take in its tail.", "The rest of the states lies in shells that aren't named, such as most elements' outer s, or in no orbital, as between the atoms. Most metals' empty p shells aren't projected on, so their neighbours' counts and shares take in part of that weight.", "These states are calculated without spin–orbit coupling, which would split Sn 5p."], "caution": "The crystal's structure or ground state is in some doubt; see the notes after the results.", "structure": {"cell": {"a": 14.884, "b": 4.461, "c": 5.678, "beta": 111.46}, "sites": [["Pd", "4i", 0.1179, 0, 0.3924], ["Pd", "4i", 0.1366, 0, 0.9032], ["Pd", "4i", 0.3027, 0, 0.7757], ["Pd", "4i", 0.4941, 0, 0.2345], ["Sn", "4i", 0.3207, 0, 0.3135], ["P", "2a", 0, 0, 0]], "relaxed_in": "r²SCAN", "starting_structure": "a guess, made by putting other elements into a known structure and scaling its cell"}, "values": {"filled_shells": {"Pd 4d": {"electrons_per_atom": 9.3, "centre_eV": -3.06, "lower_mark_eV": -5.2, "upper_mark_eV": -1.3}, "Sn 5s": {"electrons_per_atom": 1.3, "centre_eV": -8.19, "lower_mark_eV": -9.6, "upper_mark_eV": -2.1}, "Sn 5p": {"electrons_per_atom": 2.6, "centre_eV": -3.98, "lower_mark_eV": -5.9, "upper_mark_eV": -0.7}, "P 3p": {"electrons_per_atom": 3.4, "centre_eV": -5.23, "lower_mark_eV": -6.6, "upper_mark_eV": -1.0}}, "states_at_the_fermi_level_per_eV_per_atom": 0.33, "mean_states_per_eV_per_atom_in_ranges_from_the_fermi_level": {"−1.5 to 0 eV": 0.72, "−0.3 to 0 eV": 0.34, "0 to 0.3 eV": 0.31, "0 to 1.5 eV": 0.32}, "shares_at_the_fermi_level_percent": {"Pd 4d": 52, "Sn 5p": 23, "P 3p": 10, "Sn 5s": 2, "the rest": 13}, "states_at_the_fermi_level_per_eV_per_atom_of_its_element": {"Pd 4d": 0.23, "Sn 5s": 0.041, "Sn 5p": 0.41, "P 3p": 0.36}}, "ground_state": {"method": "r²SCAN", "program": "our DFT code", "energy_above_hull_meV_per_atom": 39, "magnetic_order": "none"}, "notes_on_the_results": {"notes": ["Within 1.5 eV of the Fermi level the density of states, per eV and atom and averaged over about 0.1 eV, is highest (1.44) at −1.35 eV. Within 1.5 eV of the Fermi level it is lowest (0.28) at +0.40 eV.", "The remaining notes are on the crystal's structure and ground state.", "The crystal's relaxation moved far from the starting structure."]}, "run_times": {"this_property": ["Our DFT code, r²SCAN single point with density of states (11 atoms, 567 k-points, 3,328-point k-mesh for the density of states): 65 s on 16 vCPUs (AMD EPYC)."]}}